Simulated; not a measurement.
{"formula": "CaY4Si3O13", "space_group": "P6_3", "property": "effective masses", "method": {"name": "r²SCAN without spin–orbit coupling or phonons, as the bare bands' conductivity masses, averaged over each edge's carriers at 300 K", "program": "The DFT code and BoltzTraP2 26.3.1", "known_error": "We have no test on bands as narrow as its holes', whose masses depend strongly on the functional, and whose real carriers often hop as small polarons, while in our tests the electrons' masses of 12 semiconductors were 8% off HSE06's."}, "notes": ["A carrier's mass is the harmonic mean over directions.", "The distance to the next band is the least at one k-point, among the states within 0.1 eV of the edge.", "Values are capped at 50 mₑ. A heavier mass is only rough, and the interpolation's noise can make it far too light.", "The remaining notes are on the crystal's structure and ground state.", "The gap in r²SCAN is typically 20 to 30% too narrow, by our tests."], "caution": "Some of these results are doubtful; see the notes after them.", "values": {"electron_mass_mₑ": 2.6, "electron_masses_by_direction_mₑ": {"in the ab plane": 5.2, "along c": 1.3}, "electron_density_of_states_mass_mₑ": 4.9, "effective_density_of_conduction_states_at_300_K_per_cm3": 2.7e+20, "conduction_bottom_at": "M", "distance_to_the_next_conduction_band_eV": 0.0, "hole_mass_mₑ": 3.2, "hole_masses_by_direction_mₑ": {"in the ab plane": "over 50", "along c": 1.1}, "hole_density_of_states_mass_mₑ": 6.3, "effective_density_of_valence_states_at_300_K_per_cm3": 4e+20, "valence_top_at": "Γ", "distance_to_the_next_valence_band_eV": 0.43}, "structure": {"cell": {"a": 9.346, "c": 6.79}, "sites": [["Ca", "2b", "1/3", "2/3", 0.0006], ["Y", "2b", "1/3", "2/3", 0.4972], ["Y", "6c", 0.0031, 0.7661, 0.2471], ["Si", "6c", 0.0273, 0.6288, 0.7493], ["O", "2a", 0, 0, 0.2445], ["O", "6c", 0.0893, 0.751, 0.558], ["O", "6c", 0.0914, 0.7547, 0.9364], ["O", "6c", 0.1255, 0.5261, 0.7402], ["O", "6c", 0.1705, 0.4865, 0.2561]], "relaxed_in": "r²SCAN", "starting_structure": "a guess, made by putting other elements into another crystal's structure, and relaxing or resizing it with learned potentials"}, "ground_state": {"method": "r²SCAN", "program": "dft", "energy_above_hull_meV_per_atom": 0, "magnetic_order": "none"}, "notes_on_the_results": {"notes": ["Holes, whose edge lies at Γ: 170 mₑ in the ab plane and 1.08 along c, with a harmonic mean of 3.20. Their density-of-states mass, with all bands and valleys, is 6.32 mₑ. At the edge's own wavevector, the next band lies 0.54 eV lower. Among the states within 0.1 eV of the edge, that vertical distance falls to about 0.43 eV.", "HSE06 puts the conduction bottom at Γ, so the electrons' masses may differ from these."]}, "run_times": {"this_property": ["r²SCAN single point with band energies, 6 runs (42 atoms, 36 k-points): from 21 s (bands at 13 k-points) to 3.2 min (bands at 320 k-points) on 16 vCPUs (AMD EPYC), summing to 9.4 min.", "BoltzTraP2, band interpolation and Boltzmann transport (42 atoms, 6 bands, 366 irreducible k-points): 15 s on 4 vCPUs (AMD EPYC).", "Together these used 2.5 vCPU-hours."]}}